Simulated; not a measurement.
{"formula": "La(BF4)3", "space_group": "P6_3/m", "property": "orbital make-up of the electronic states", "method": {"name": "r²SCAN, with Löwdin's projections of the states", "program": "our DFT code", "known_error": "In our tests on 61 crystals, our DFT code and VASP agreed within 0.05 eV on a centre and 1 point on a share nine times in ten, but another choice of orbitals often changes a share by 10 to 60% of itself, and typically moves a centre by 0.1 eV, or by 0.3 for an early metal's d and 0.7 for a metal's p."}, "notes": ["Our DFT code projects the states on free atoms' orbitals, made orthogonal by Löwdin's method, and our own script averages over energy, so counts and shares are approximate.", "A shell's centre is the mean energy of the middle 80% of its filled states, over all its element's atoms, and its marks are the means around their 10% and 90% points. Its count includes its share of the bonds, so a formally empty shell has one too.", "What a shell has below the lowest energy that is counted, as in the 2s bands of N, O and F, is left out, so its count can be short.", "Energies are from the valence-band top, and states are counted down to −12 eV. A shell may have gaps between its marks, so its centre is a mean and needn't be a level. Weight in a distant band can pull a mark far out, and the centre too.", "The shares of the highest filled and the lowest empty state are means over any states that are degenerate with them. Those within 0.3 eV can differ, since a flatter band nearby can outweigh that state.", "The rest of the states lies in shells that aren't named, such as most elements' outer s, or in no orbital, as between the atoms. Most metals' empty p shells aren't projected on, so their neighbours' counts and shares take in part of that weight.", "The d shell of La is wide enough to take in part of the neighbours' states, so its weight in the filled states can be too high.", "The f shell of La is empty in the free atom, so its count is mixed in from other states, and its weight in the filled states depends much on the projection.", "r²SCAN puts the empty f levels of La too low, so their share of the lowest empty states can be too high.", "The remaining notes are on the crystal's structure and ground state.", "The gap of a halide in r²SCAN is typically 25 to 35% too narrow, by our tests."], "structure": {"cell": {"a": 9.113, "c": 5.895}, "sites": [["La", "2c", "1/3", "2/3", 0.25], ["B", "6h", 0.3846, 0.0935, 0.25], ["F", "6h", 0.0243, 0.4698, 0.25], ["F", "6h", 0.2161, 0.0152, 0.25], ["F", "12i", 0.1996, 0.7421, 0.5563]], "relaxed_in": "r²SCAN", "starting_structure": "a guess, made by putting other elements into another crystal's structure, and relaxing or resizing it with learned potentials"}, "values": {"filled_shells": {"La 5d": {"electrons_per_atom": 0.8, "centre_eV": -3.58, "lower_mark_eV": -6.1, "upper_mark_eV": -1.3}, "La 4f": {"electrons_per_atom": 0.2, "centre_eV": -2.57, "lower_mark_eV": -5.4, "upper_mark_eV": -0.7}, "B 2p": {"electrons_per_atom": 0.8, "centre_eV": -4.4, "lower_mark_eV": -5.1, "upper_mark_eV": -2.7}, "F 2p": {"electrons_per_atom": 5.5, "centre_eV": -2.12, "lower_mark_eV": -5.1, "upper_mark_eV": -0.1}}, "shares_within_0.3_eV_of_the_valence_band_top_percent": {"F 2p": 98, "B 2p": 1, "the rest": 1}, "shares_within_0.3_eV_of_the_conduction_band_bottom_percent": {"La 4f": 98, "F 2p": 1, "La 5d": 1}, "shares_of_the_highest_filled_state_percent": {"F 2p": 99, "B 2p": 1}, "shares_of_the_lowest_empty_state_percent": {"La 4f": 99}}, "ground_state": {"method": "r²SCAN", "program": "our DFT code", "energy_above_hull_meV_per_atom": 0, "magnetic_order": "none"}, "run_times": {"this_property": ["Our DFT code, r²SCAN single point with density of states (32 atoms, 80 k-points, 490-point k-mesh for the density of states): 34 s on 16 vCPUs (AMD EPYC)."]}}